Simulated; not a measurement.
{"formula": "AuGeP", "space_group": "C2", "property": "surface energy and band edges", "of": {"face": "(1 1 0)", "terminations": ["Ge, with P at 1.19 Å beneath it as cut", "Au, with P at 0.90 Å beneath it as cut"]}, "method": {"name": "r²SCAN on a slab", "program": "dft"}, "notes": ["The cut breaks 3.7 Au–Ge (2.49 Å), 3.7 Au–P (2.42 Å) and 3.7 Ge–P (2.36 Å) bonds per nm², for the two new faces together.", "The slab's two sides differ, so its energy and stress are their means, and any pair of numbers is in the order of the terminations.", "The slab is bare and stoichiometric. A learned potential (PET-OMat) chose its cut.", "The values leave out spin–orbit coupling."], "caution": "Some of these results are doubtful; see the notes after them.", "values": {"mean_surface_energy_J_per_m2": null, "ionisation_energy_eV": null, "electron_affinity_eV": null}, "structure": {"cell": {"a": 7.347, "b": 6.091, "c": 6.162, "beta": 119.51}, "sites": [["Au", "4c", 0.2456, 0, 0.2577], ["Ge", "4c", 0.1901, 0.381, 0.0845], ["P", "4c", 0.1723, 0.1295, 0.579]], "relaxed_in": "r²SCAN", "starting_structure": "a guess, made by putting other elements into another crystal's structure, and relaxing or resizing it with learned potentials", "slab": {"atoms": 36, "thickness_A": 26.5, "surface_cell": {"a": 4.77, "b": 6.16, "gamma": 112.3}}}, "ground_state": {"method": "r²SCAN", "program": "dft", "energy_above_hull_meV_per_atom": 35, "magnetic_order": "none"}, "notes_on_the_results": {"notes": ["As cut, the slab has an electric field inside, from a polar cut or from charge that passes between its sides, and it wasn't relaxed. Another termination of this face needn't have one. Such a field tilts a slab's levels, and makes its energy depend on its thickness. So its figures are unreliable, and none is given as a value.", "The remaining notes are on the crystal's structure and ground state.", "The crystal lies 35 meV per atom above another structure of this formula, one from our own calculations in space group Cc.", "In r²SCAN, a gap as narrow as this crystal's is often half the real one, or less."], "on_the_method": {"known_error": "None applies, since it gives no value."}}, "run_times": {"this_property": ["The learned potential PET-OMat, first guess at the structure, which DFT may not use (6 atoms): 12 s on 4 vCPUs (AMD EPYC).", "The learned potential PET-OMat, screening and relaxations of candidate slabs, 3 runs (at most 128 atoms): from 32 s (1 face) to 3.6 min (13 faces) on 16 vCPUs (AMD EPYC), summing to 5.4 min.", "r²SCAN relaxation in a fixed cell, 8 runs (cell with vacuum): from 16 s (18 atoms, 25 k-points, 7 steps) to 97 s (36 atoms, 48 k-points, 6 steps) on 16 vCPUs (AMD EPYC), summing to 6.2 min.", "r²SCAN single point, 13 runs: from 18 s (24 atoms, 20 k-points, cell with vacuum) to 1.7 min (36 atoms, 108 k-points, cell with vacuum) on 16 vCPUs (AMD EPYC), summing to 11 min.", "r²SCAN single point, 4 runs: from 18 s (18 atoms, 25 k-points, cell with vacuum) to 35 s (30 atoms, 9 k-points, cell with vacuum) on 4 vCPUs, summing to 98 s.", "r²SCAN single point with band energies (42 atoms, 25 k-points, bands at 16 k-points, cell with vacuum): 51 s on 16 vCPUs (AMD EPYC).", "r²SCAN single point with band energies, 2 runs (6 atoms, bands at 1 k-point): 10 s (147 k-points) and 13 s (180 k-points) on 4 vCPUs (Intel Xeon).", "HSE06 single point with band energies (6 atoms, 147 k-points, bands at 9 k-points): 23 s on 16 vCPUs (AMD EPYC).", "HSE06 single point, 3 runs (cell with vacuum): from 52 s (18 atoms, 25 k-points) to 1.7 min (24 atoms, 20 k-points) on 16 vCPUs (AMD EPYC), summing to 3.7 min.", "Together these used 7.4 vCPU-hours.", "These runs were for 4 cuts of its faces together."]}}